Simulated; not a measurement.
{"series": "Diffusion of Ti along grain boundaries of Cu (fcc)", "what_changes": "the boundary", "about": "These values are gathered from the members' own records, and the series may have further members that aren't given here. A pair of members is compared in the methods that have both. The methods disagree on it if two put it in opposite orders, each by more than any stated margin, and it's otherwise too close to tell if one is within that margin. Signs are counted likewise. A percentage is null where the mean size is within the margin. Agreement between methods doesn't show that they're right.", "quantities": [{"quantity": "activation energy in the easiest direction, in eV", "methods_and_checks": ["r²SCAN forms and saddles in the DFT code, from a learned potential's search, with the other methods as single points on those structures, scaled to their own lattices. They're at 0 K, with one defect in a small periodic cell. Each activation energy counts from the lowest state in its own cell, so a boundary that binds the mover can have a higher one than the crystal and still carry more. H, B, C, N and O were made to travel only as interstitials. This sort missed its lab check, of activation energies in metals. Differences between guests in one metal were off by 0.41 eV, or 148% of their measured size. Differences between metals' self-diffusion were off by 0.50 eV, or 54% of their measured size. Most guests' measurements are of the triple product, which includes segregation, and were compared with the route's top over the guest in the perfect crystal. The median of three of our higher-energy boundaries stood for a polycrystal. Each was taken in its easiest direction, though a real polycrystal needs the harder ones too."], "members": [{"member": "Σ3 (111)[1-10] symmetric tilt boundary", "r²SCAN": 1.83, "PBEsol": 1.93, "RPBE": 1.57}, {"member": "Σ11 (113)[1-10] symmetric tilt boundary", "r²SCAN": 1.39, "PBEsol": 1.46, "RPBE": 1.19}, {"member": "Σ7 (111) twist boundary", "r²SCAN": 1.47, "PBEsol": 1.53, "RPBE": 1.3}, {"member": "Σ3 (112)[1-10] symmetric tilt boundary", "r²SCAN": 1.32, "PBEsol": 1.41, "RPBE": 1.13}, {"member": "Σ9 (114)[1-10] symmetric tilt boundary", "note": "For Ti as an interstitial, or on a site beside an interstitial Cu atom, at the boundary: the host can rebuild around it into a structure that is 0.12 eV lower in r²SCAN, at the relaxations' settings. That was set aside, so its forms here are only metastable, and a route through rebuilt ones might have a lower top.", "r²SCAN": 1.5, "PBEsol": 1.64, "RPBE": 1.31}, {"member": "Σ9 (111)/(-1-15)[1-10] asymmetric tilt boundary", "note": "For Ti in place of Cu, with one Cu vacancy, at the boundary: the host can rebuild around it into a structure that is 1.14 eV lower in r²SCAN, at the relaxations' settings. That was set aside, so its forms here are only metastable, and a route through rebuilt ones might have a lower top. ", "r²SCAN": 1.38, "PBEsol": 1.5, "RPBE": 1.25}, {"member": "Σ27 (115)[1-10] symmetric tilt boundary", "note": "For Ti as an interstitial, or on a site beside an interstitial Cu atom, at the boundary: in this narrow cell it can travel through its periodic image, by a closed row of displaced atoms or by leaving a part of itself behind, which is no lone defect's route. Such forms, and the hops whose proposed paths do so, were set aside. ", "r²SCAN": 1.52, "PBEsol": 1.65, "RPBE": 1.35}, {"member": "Σ11 (332)[1-10] symmetric tilt boundary", "r²SCAN": 1.28, "PBEsol": 1.35, "RPBE": 1.14}, {"member": "Σ5 (001) twist boundary", "note": "For Ti in place of Cu, with one Cu vacancy, at the boundary: at its highest point in either direction the two sides have sheared by 0.4 Å, which one defect couldn't do to a wide boundary, so that barrier may depend on the cell's width. ", "r²SCAN": 0.87, "PBEsol": 0.91, "RPBE": 0.75}, {"member": "Σ13 (320)[001] symmetric tilt boundary", "note": "For Ti as an interstitial, or on a site beside an interstitial Cu atom, at the boundary: in this narrow cell it can travel through its periodic image, by a closed row of displaced atoms or by leaving a part of itself behind, which is no lone defect's route. Such forms, and the hops whose proposed paths do so, were set aside. ", "r²SCAN": 1.24, "PBEsol": 1.23, "RPBE": 1.02}, {"member": "Σ9 (221)[1-10] symmetric tilt boundary", "r²SCAN": 1.04, "PBEsol": 1.09, "RPBE": 0.93}, {"member": "Σ19 (331)[1-10] symmetric tilt boundary", "note": "For Ti in place of Cu, with one Cu vacancy, at the boundary: in this narrow cell it can travel through its periodic image, by a closed row of displaced atoms or by leaving a part of itself behind, which is no lone defect's route. Such forms, and the hops whose proposed paths do so, were set aside. For Ti as an interstitial, or on a site beside an interstitial Cu atom, at the boundary: in this narrow cell it can travel through its periodic image, by a closed row of displaced atoms or by leaving a part of itself behind, which is no lone defect's route. Such forms, and the hops whose proposed paths do so, were set aside. ", "r²SCAN": 1.27, "PBEsol": 1.33, "RPBE": 1.11}, {"member": "Σ13 (431)[-111] symmetric tilt boundary", "r²SCAN": 1.71, "PBEsol": 1.82, "RPBE": 1.5}, {"member": "Σ7 (321)[-111] symmetric tilt boundary", "r²SCAN": 1.56, "PBEsol": 1.61, "RPBE": 1.38}, {"member": "Σ5 (310)[001] symmetric tilt boundary", "note": "For Ti in place of Cu, with one Cu vacancy, at the boundary: in this narrow cell it can travel through its periodic image, by a closed row of displaced atoms or by leaving a part of itself behind, which is no lone defect's route. Such forms, and the hops whose proposed paths do so, were set aside. ", "r²SCAN": 1.59, "PBEsol": 1.57, "RPBE": 1.36}, {"member": "Σ17 (410)[001] symmetric tilt boundary", "note": "For Ti as an interstitial, or on a site beside an interstitial Cu atom, at the boundary: in this narrow cell it can travel through its periodic image, by a closed row of displaced atoms or by leaving a part of itself behind, which is no lone defect's route. Such forms, and the hops whose proposed paths do so, were set aside. For Ti as an interstitial, or on a site beside an interstitial Cu atom, at the boundary: its highest hop along [001] moves 4 atoms at once, by 8.6 Å in all, in a cell only 9.1 Å wide, so its barrier may depend on that width.", "r²SCAN": 1.49, "PBEsol": 1.49, "RPBE": 1.28}, {"member": "Σ5 (210)[001] symmetric tilt boundary", "r²SCAN": 1.03, "PBEsol": 1.02, "RPBE": 0.85}], "agreement": {"margin": 0.05, "all methods": {"on_each_member's_sign": {"agree": 17, "disagree": 0}, "on_each_pair's_order": {"agree": 112, "disagree": 2, "too_close_to_tell": 22}}, "PBEsol against r²SCAN": {"on_each_member's_sign": {"agree": 17, "disagree": 0}, "on_each_pair's_order": {"agree": 113, "disagree": 2, "too_close_to_tell": 21}, "mean_difference": 0.0618, "mean_absolute_difference_as_percent_of_the_mean_size": 4.8, "mean_absolute_difference_in_changes_between_members_as_percent_of_their_mean_size": 20.6}, "RPBE against r²SCAN": {"on_each_member's_sign": {"agree": 17, "disagree": 0}, "on_each_pair's_order": {"agree": 116, "disagree": 0, "too_close_to_tell": 20}, "mean_difference": -0.181, "mean_absolute_difference_as_percent_of_the_mean_size": 13.1, "mean_absolute_difference_in_changes_between_members_as_percent_of_their_mean_size": 16.5}}}, {"quantity": "segregation energy of the lowest state, in eV (negative where it's bound)", "methods_and_checks": ["r²SCAN forms and saddles in the DFT code, from a learned potential's search, with the other methods as single points on those structures, scaled to their own lattices. They're at 0 K, with one defect in a small periodic cell. Each activation energy counts from the lowest state in its own cell, so a boundary that binds the mover can have a higher one than the crystal and still carry more. H, B, C, N and O were made to travel only as interstitials. This sort missed its lab check, of activation energies in metals. Differences between guests in one metal were off by 0.41 eV, or 148% of their measured size. Differences between metals' self-diffusion were off by 0.50 eV, or 54% of their measured size. Most guests' measurements are of the triple product, which includes segregation, and were compared with the route's top over the guest in the perfect crystal. The median of three of our higher-energy boundaries stood for a polycrystal. Each was taken in its easiest direction, though a real polycrystal needs the harder ones too."], "members": [{"member": "Σ3 (111)[1-10] symmetric tilt boundary", "r²SCAN": 0.02, "PBEsol": 0.02, "RPBE": 0.01}, {"member": "Σ11 (113)[1-10] symmetric tilt boundary", "r²SCAN": -0.17, "PBEsol": -0.18, "RPBE": -0.13}, {"member": "Σ7 (111) twist boundary", "r²SCAN": -0.22, "PBEsol": -0.21, "RPBE": -0.16}, {"member": "Σ3 (112)[1-10] symmetric tilt boundary", "r²SCAN": -0.19, "PBEsol": -0.2, "RPBE": -0.16}, {"member": "Σ9 (114)[1-10] symmetric tilt boundary", "note": "For Ti as an interstitial, or on a site beside an interstitial Cu atom, at the boundary: the host can rebuild around it into a structure that is 0.12 eV lower in r²SCAN, at the relaxations' settings. That was set aside, so its forms here are only metastable, and a route through rebuilt ones might have a lower top.", "r²SCAN": -0.42, "PBEsol": -0.41, "RPBE": -0.33}, {"member": "Σ9 (111)/(-1-15)[1-10] asymmetric tilt boundary", "note": "For Ti in place of Cu, with one Cu vacancy, at the boundary: the host can rebuild around it into a structure that is 1.14 eV lower in r²SCAN, at the relaxations' settings. That was set aside, so its forms here are only metastable, and a route through rebuilt ones might have a lower top. ", "r²SCAN": -0.33, "PBEsol": -0.33, "RPBE": -0.26}, {"member": "Σ27 (115)[1-10] symmetric tilt boundary", "note": "For Ti as an interstitial, or on a site beside an interstitial Cu atom, at the boundary: in this narrow cell it can travel through its periodic image, by a closed row of displaced atoms or by leaving a part of itself behind, which is no lone defect's route. Such forms, and the hops whose proposed paths do so, were set aside. ", "r²SCAN": -0.4, "PBEsol": -0.4, "RPBE": -0.31}, {"member": "Σ11 (332)[1-10] symmetric tilt boundary", "r²SCAN": -0.31, "PBEsol": -0.32, "RPBE": -0.23}, {"member": "Σ5 (001) twist boundary", "note": "For Ti in place of Cu, with one Cu vacancy, at the boundary: at its highest point in either direction the two sides have sheared by 0.4 Å, which one defect couldn't do to a wide boundary, so that barrier may depend on the cell's width. ", "r²SCAN": -0.3, "PBEsol": -0.29, "RPBE": -0.22}, {"member": "Σ13 (320)[001] symmetric tilt boundary", "note": "For Ti as an interstitial, or on a site beside an interstitial Cu atom, at the boundary: in this narrow cell it can travel through its periodic image, by a closed row of displaced atoms or by leaving a part of itself behind, which is no lone defect's route. Such forms, and the hops whose proposed paths do so, were set aside. ", "r²SCAN": -0.57, "PBEsol": -0.57, "RPBE": -0.45}, {"member": "Σ9 (221)[1-10] symmetric tilt boundary", "r²SCAN": -0.22, "PBEsol": -0.24, "RPBE": -0.16}, {"member": "Σ19 (331)[1-10] symmetric tilt boundary", "note": "For Ti in place of Cu, with one Cu vacancy, at the boundary: in this narrow cell it can travel through its periodic image, by a closed row of displaced atoms or by leaving a part of itself behind, which is no lone defect's route. Such forms, and the hops whose proposed paths do so, were set aside. For Ti as an interstitial, or on a site beside an interstitial Cu atom, at the boundary: in this narrow cell it can travel through its periodic image, by a closed row of displaced atoms or by leaving a part of itself behind, which is no lone defect's route. Such forms, and the hops whose proposed paths do so, were set aside. ", "r²SCAN": -0.36, "PBEsol": -0.36, "RPBE": -0.29}, {"member": "Σ13 (431)[-111] symmetric tilt boundary", "r²SCAN": -0.64, "PBEsol": -0.64, "RPBE": -0.49}, {"member": "Σ7 (321)[-111] symmetric tilt boundary", "r²SCAN": -0.58, "PBEsol": -0.58, "RPBE": -0.47}, {"member": "Σ5 (310)[001] symmetric tilt boundary", "note": "For Ti in place of Cu, with one Cu vacancy, at the boundary: in this narrow cell it can travel through its periodic image, by a closed row of displaced atoms or by leaving a part of itself behind, which is no lone defect's route. Such forms, and the hops whose proposed paths do so, were set aside. ", "r²SCAN": -0.82, "PBEsol": -0.8, "RPBE": -0.65}, {"member": "Σ17 (410)[001] symmetric tilt boundary", "note": "For Ti as an interstitial, or on a site beside an interstitial Cu atom, at the boundary: in this narrow cell it can travel through its periodic image, by a closed row of displaced atoms or by leaving a part of itself behind, which is no lone defect's route. Such forms, and the hops whose proposed paths do so, were set aside. For Ti as an interstitial, or on a site beside an interstitial Cu atom, at the boundary: its highest hop along [001] moves 4 atoms at once, by 8.6 Å in all, in a cell only 9.1 Å wide, so its barrier may depend on that width.", "r²SCAN": -0.83, "PBEsol": -0.81, "RPBE": -0.64}, {"member": "Σ5 (210)[001] symmetric tilt boundary", "r²SCAN": -0.39, "PBEsol": -0.4, "RPBE": -0.29}], "agreement": {"margin": 0.05, "all methods": {"on_each_member's_sign": {"agree": 16, "disagree": 0, "too_close_to_tell": 1}, "on_each_pair's_order": {"agree": 112, "disagree": 0, "too_close_to_tell": 24}}, "PBEsol against r²SCAN": {"on_each_member's_sign": {"agree": 16, "disagree": 0, "too_close_to_tell": 1}, "on_each_pair's_order": {"agree": 116, "disagree": 0, "too_close_to_tell": 20}, "mean_difference": 0.000588, "mean_absolute_difference_as_percent_of_the_mean_size": 1.9, "mean_absolute_difference_in_changes_between_members_as_percent_of_their_mean_size": 4.6}, "RPBE against r²SCAN": {"on_each_member's_sign": {"agree": 16, "disagree": 0, "too_close_to_tell": 1}, "on_each_pair's_order": {"agree": 113, "disagree": 0, "too_close_to_tell": 23}, "mean_difference": 0.0882, "mean_absolute_difference_as_percent_of_the_mean_size": 22.5, "mean_absolute_difference_in_changes_between_members_as_percent_of_their_mean_size": 21.7}}}, {"quantity": "activation energy in the easiest direction less the perfect crystal's, in eV", "methods_and_checks": ["r²SCAN forms and saddles in the DFT code, from a learned potential's search, with the other methods as single points on those structures, scaled to their own lattices. They're at 0 K, with one defect in a small periodic cell. Each activation energy counts from the lowest state in its own cell, so a boundary that binds the mover can have a higher one than the crystal and still carry more. H, B, C, N and O were made to travel only as interstitials. This sort missed its lab check, of activation energies in metals. Differences between guests in one metal were off by 0.41 eV, or 148% of their measured size. Differences between metals' self-diffusion were off by 0.50 eV, or 54% of their measured size. Most guests' measurements are of the triple product, which includes segregation, and were compared with the route's top over the guest in the perfect crystal. The median of three of our higher-energy boundaries stood for a polycrystal. Each was taken in its easiest direction, though a real polycrystal needs the harder ones too."], "members": [{"member": "Σ3 (111)[1-10] symmetric tilt boundary", "r²SCAN": -0.04, "PBEsol": -0.04, "RPBE": -0.04}, {"member": "Σ11 (113)[1-10] symmetric tilt boundary", "r²SCAN": -0.48, "PBEsol": -0.51, "RPBE": -0.43}, {"member": "Σ7 (111) twist boundary", "r²SCAN": -0.4, "PBEsol": -0.44, "RPBE": -0.31}, {"member": "Σ3 (112)[1-10] symmetric tilt boundary", "r²SCAN": -0.55, "PBEsol": -0.57, "RPBE": -0.48}, {"member": "Σ9 (114)[1-10] symmetric tilt boundary", "note": "For Ti as an interstitial, or on a site beside an interstitial Cu atom, at the boundary: the host can rebuild around it into a structure that is 0.12 eV lower in r²SCAN, at the relaxations' settings. That was set aside, so its forms here are only metastable, and a route through rebuilt ones might have a lower top.", "r²SCAN": -0.37, "PBEsol": -0.33, "RPBE": -0.31}, {"member": "Σ9 (111)/(-1-15)[1-10] asymmetric tilt boundary", "note": "For Ti in place of Cu, with one Cu vacancy, at the boundary: the host can rebuild around it into a structure that is 1.14 eV lower in r²SCAN, at the relaxations' settings. That was set aside, so its forms here are only metastable, and a route through rebuilt ones might have a lower top. ", "r²SCAN": -0.49, "PBEsol": -0.48, "RPBE": -0.36}, {"member": "Σ27 (115)[1-10] symmetric tilt boundary", "note": "For Ti as an interstitial, or on a site beside an interstitial Cu atom, at the boundary: in this narrow cell it can travel through its periodic image, by a closed row of displaced atoms or by leaving a part of itself behind, which is no lone defect's route. Such forms, and the hops whose proposed paths do so, were set aside. ", "r²SCAN": -0.35, "PBEsol": -0.32, "RPBE": -0.26}, {"member": "Σ11 (332)[1-10] symmetric tilt boundary", "r²SCAN": -0.59, "PBEsol": -0.62, "RPBE": -0.47}, {"member": "Σ5 (001) twist boundary", "note": "For Ti in place of Cu, with one Cu vacancy, at the boundary: at its highest point in either direction the two sides have sheared by 0.4 Å, which one defect couldn't do to a wide boundary, so that barrier may depend on the cell's width. ", "r²SCAN": -1.0, "PBEsol": -1.06, "RPBE": -0.86}, {"member": "Σ13 (320)[001] symmetric tilt boundary", "note": "For Ti as an interstitial, or on a site beside an interstitial Cu atom, at the boundary: in this narrow cell it can travel through its periodic image, by a closed row of displaced atoms or by leaving a part of itself behind, which is no lone defect's route. Such forms, and the hops whose proposed paths do so, were set aside. ", "r²SCAN": -0.63, "PBEsol": -0.75, "RPBE": -0.6}, {"member": "Σ9 (221)[1-10] symmetric tilt boundary", "r²SCAN": -0.83, "PBEsol": -0.88, "RPBE": -0.69}, {"member": "Σ19 (331)[1-10] symmetric tilt boundary", "note": "For Ti in place of Cu, with one Cu vacancy, at the boundary: in this narrow cell it can travel through its periodic image, by a closed row of displaced atoms or by leaving a part of itself behind, which is no lone defect's route. Such forms, and the hops whose proposed paths do so, were set aside. For Ti as an interstitial, or on a site beside an interstitial Cu atom, at the boundary: in this narrow cell it can travel through its periodic image, by a closed row of displaced atoms or by leaving a part of itself behind, which is no lone defect's route. Such forms, and the hops whose proposed paths do so, were set aside. ", "r²SCAN": -0.6, "PBEsol": -0.65, "RPBE": -0.5}, {"member": "Σ13 (431)[-111] symmetric tilt boundary", "r²SCAN": -0.16, "PBEsol": -0.16, "RPBE": -0.11}, {"member": "Σ7 (321)[-111] symmetric tilt boundary", "r²SCAN": -0.31, "PBEsol": -0.36, "RPBE": -0.24}, {"member": "Σ5 (310)[001] symmetric tilt boundary", "note": "For Ti in place of Cu, with one Cu vacancy, at the boundary: in this narrow cell it can travel through its periodic image, by a closed row of displaced atoms or by leaving a part of itself behind, which is no lone defect's route. Such forms, and the hops whose proposed paths do so, were set aside. ", "r²SCAN": -0.28, "PBEsol": -0.4, "RPBE": -0.26}, {"member": "Σ17 (410)[001] symmetric tilt boundary", "note": "For Ti as an interstitial, or on a site beside an interstitial Cu atom, at the boundary: in this narrow cell it can travel through its periodic image, by a closed row of displaced atoms or by leaving a part of itself behind, which is no lone defect's route. Such forms, and the hops whose proposed paths do so, were set aside. For Ti as an interstitial, or on a site beside an interstitial Cu atom, at the boundary: its highest hop along [001] moves 4 atoms at once, by 8.6 Å in all, in a cell only 9.1 Å wide, so its barrier may depend on that width.", "r²SCAN": -0.38, "PBEsol": -0.49, "RPBE": -0.34}, {"member": "Σ5 (210)[001] symmetric tilt boundary", "r²SCAN": -0.84, "PBEsol": -0.96, "RPBE": -0.77}], "agreement": {"margin": 0.05, "all methods": {"on_each_member's_sign": {"agree": 16, "disagree": 0, "too_close_to_tell": 1}, "on_each_pair's_order": {"agree": 111, "disagree": 2, "too_close_to_tell": 23}}, "PBEsol against r²SCAN": {"on_each_member's_sign": {"agree": 16, "disagree": 0, "too_close_to_tell": 1}, "on_each_pair's_order": {"agree": 114, "disagree": 2, "too_close_to_tell": 20}, "mean_difference": -0.0424, "mean_absolute_difference_as_percent_of_the_mean_size": 10.6, "mean_absolute_difference_in_changes_between_members_as_percent_of_their_mean_size": 20.8}, "RPBE against r²SCAN": {"on_each_member's_sign": {"agree": 16, "disagree": 0, "too_close_to_tell": 1}, "on_each_pair's_order": {"agree": 113, "disagree": 0, "too_close_to_tell": 23}, "mean_difference": 0.0747, "mean_absolute_difference_as_percent_of_the_mean_size": 15.3, "mean_absolute_difference_in_changes_between_members_as_percent_of_their_mean_size": 17.2}}}, {"quantity": "activation energy of that mover's dilute flux in the easiest direction less the perfect crystal's, in eV (with the segregation energy counted)", "methods_and_checks": ["r²SCAN forms and saddles in the DFT code, from a learned potential's search, with the other methods as single points on those structures, scaled to their own lattices. They're at 0 K, with one defect in a small periodic cell. Each activation energy counts from the lowest state in its own cell, so a boundary that binds the mover can have a higher one than the crystal and still carry more. H, B, C, N and O were made to travel only as interstitials. This sort missed its lab check, of activation energies in metals. Differences between guests in one metal were off by 0.41 eV, or 148% of their measured size. Differences between metals' self-diffusion were off by 0.50 eV, or 54% of their measured size. Most guests' measurements are of the triple product, which includes segregation, and were compared with the route's top over the guest in the perfect crystal. The median of three of our higher-energy boundaries stood for a polycrystal. Each was taken in its easiest direction, though a real polycrystal needs the harder ones too."], "members": [{"member": "Σ3 (111)[1-10] symmetric tilt boundary", "r²SCAN": -0.03, "PBEsol": -0.03, "RPBE": -0.04}, {"member": "Σ11 (113)[1-10] symmetric tilt boundary", "r²SCAN": -0.65, "PBEsol": -0.69, "RPBE": -0.56}, {"member": "Σ7 (111) twist boundary", "r²SCAN": -0.62, "PBEsol": -0.65, "RPBE": -0.48}, {"member": "Σ3 (112)[1-10] symmetric tilt boundary", "r²SCAN": -0.74, "PBEsol": -0.76, "RPBE": -0.64}, {"member": "Σ9 (114)[1-10] symmetric tilt boundary", "note": "For Ti as an interstitial, or on a site beside an interstitial Cu atom, at the boundary: the host can rebuild around it into a structure that is 0.12 eV lower in r²SCAN, at the relaxations' settings. That was set aside, so its forms here are only metastable, and a route through rebuilt ones might have a lower top.", "r²SCAN": -0.79, "PBEsol": -0.75, "RPBE": -0.64}, {"member": "Σ9 (111)/(-1-15)[1-10] asymmetric tilt boundary", "note": "For Ti in place of Cu, with one Cu vacancy, at the boundary: the host can rebuild around it into a structure that is 1.14 eV lower in r²SCAN, at the relaxations' settings. That was set aside, so its forms here are only metastable, and a route through rebuilt ones might have a lower top. ", "r²SCAN": -0.82, "PBEsol": -0.81, "RPBE": -0.62}, {"member": "Σ27 (115)[1-10] symmetric tilt boundary", "note": "For Ti as an interstitial, or on a site beside an interstitial Cu atom, at the boundary: in this narrow cell it can travel through its periodic image, by a closed row of displaced atoms or by leaving a part of itself behind, which is no lone defect's route. Such forms, and the hops whose proposed paths do so, were set aside. ", "r²SCAN": -0.76, "PBEsol": -0.72, "RPBE": -0.57}, {"member": "Σ11 (332)[1-10] symmetric tilt boundary", "r²SCAN": -0.9, "PBEsol": -0.94, "RPBE": -0.71}, {"member": "Σ5 (001) twist boundary", "note": "For Ti in place of Cu, with one Cu vacancy, at the boundary: at its highest point in either direction the two sides have sheared by 0.4 Å, which one defect couldn't do to a wide boundary, so that barrier may depend on the cell's width. ", "r²SCAN": -1.3, "PBEsol": -1.35, "RPBE": -1.09}, {"member": "Σ13 (320)[001] symmetric tilt boundary", "note": "For Ti as an interstitial, or on a site beside an interstitial Cu atom, at the boundary: in this narrow cell it can travel through its periodic image, by a closed row of displaced atoms or by leaving a part of itself behind, which is no lone defect's route. Such forms, and the hops whose proposed paths do so, were set aside. ", "r²SCAN": -1.21, "PBEsol": -1.32, "RPBE": -1.05}, {"member": "Σ9 (221)[1-10] symmetric tilt boundary", "r²SCAN": -1.06, "PBEsol": -1.12, "RPBE": -0.84}, {"member": "Σ19 (331)[1-10] symmetric tilt boundary", "note": "For Ti in place of Cu, with one Cu vacancy, at the boundary: in this narrow cell it can travel through its periodic image, by a closed row of displaced atoms or by leaving a part of itself behind, which is no lone defect's route. Such forms, and the hops whose proposed paths do so, were set aside. For Ti as an interstitial, or on a site beside an interstitial Cu atom, at the boundary: in this narrow cell it can travel through its periodic image, by a closed row of displaced atoms or by leaving a part of itself behind, which is no lone defect's route. Such forms, and the hops whose proposed paths do so, were set aside. ", "r²SCAN": -0.96, "PBEsol": -1.01, "RPBE": -0.8}, {"member": "Σ13 (431)[-111] symmetric tilt boundary", "r²SCAN": -0.8, "PBEsol": -0.8, "RPBE": -0.6}, {"member": "Σ7 (321)[-111] symmetric tilt boundary", "r²SCAN": -0.89, "PBEsol": -0.94, "RPBE": -0.71}, {"member": "Σ5 (310)[001] symmetric tilt boundary", "note": "For Ti in place of Cu, with one Cu vacancy, at the boundary: in this narrow cell it can travel through its periodic image, by a closed row of displaced atoms or by leaving a part of itself behind, which is no lone defect's route. Such forms, and the hops whose proposed paths do so, were set aside. ", "r²SCAN": -1.1, "PBEsol": -1.21, "RPBE": -0.91}, {"member": "Σ17 (410)[001] symmetric tilt boundary", "note": "For Ti as an interstitial, or on a site beside an interstitial Cu atom, at the boundary: in this narrow cell it can travel through its periodic image, by a closed row of displaced atoms or by leaving a part of itself behind, which is no lone defect's route. Such forms, and the hops whose proposed paths do so, were set aside. For Ti as an interstitial, or on a site beside an interstitial Cu atom, at the boundary: its highest hop along [001] moves 4 atoms at once, by 8.6 Å in all, in a cell only 9.1 Å wide, so its barrier may depend on that width.", "r²SCAN": -1.22, "PBEsol": -1.29, "RPBE": -0.97}, {"member": "Σ5 (210)[001] symmetric tilt boundary", "r²SCAN": -1.23, "PBEsol": -1.35, "RPBE": -1.06}], "agreement": {"margin": 0.05, "all methods": {"on_each_member's_sign": {"agree": 16, "disagree": 0, "too_close_to_tell": 1}, "on_each_pair's_order": {"agree": 115, "disagree": 0, "too_close_to_tell": 21}}, "PBEsol against r²SCAN": {"on_each_member's_sign": {"agree": 16, "disagree": 0, "too_close_to_tell": 1}, "on_each_pair's_order": {"agree": 118, "disagree": 0, "too_close_to_tell": 18}, "mean_difference": -0.0388, "mean_absolute_difference_as_percent_of_the_mean_size": 5.6, "mean_absolute_difference_in_changes_between_members_as_percent_of_their_mean_size": 16.6}, "RPBE against r²SCAN": {"on_each_member's_sign": {"agree": 16, "disagree": 0, "too_close_to_tell": 1}, "on_each_pair's_order": {"agree": 115, "disagree": 0, "too_close_to_tell": 21}, "mean_difference": 0.164, "mean_absolute_difference_as_percent_of_the_mean_size": 18.6, "mean_absolute_difference_in_changes_between_members_as_percent_of_their_mean_size": 19.0}}}]}